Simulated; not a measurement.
{"material": "amorphous Ge₃₈Si₁₄Se₃₃.₁S₁₄.₉", "family": "chalcogenide glasses", "design": {"Ge": 38, "As": 0, "Sb": 0, "Si": 14, "Ga": 0, "chalcogens": {"Se": 69, "S": 31}}, "nominal_atomic_percent": {"Ge": 38, "Si": 14, "Se": 33.12, "S": 14.88}, "method": "One small cell of this glass, which a learned potential quenched from the melt. r²SCAN-D3 in the DFT code relaxed the atoms without spin, in a cell whose volume the potential had set, and HSE06 was run on the result. A gap lies between a cell's highest filled and lowest empty levels at Γ. The gap without tail states leaves about four orbitals per hundred atoms out of each band. The formation energy is from the elements' crystals, with no correction. The quench is many orders of magnitude faster than any real melt's, and the glass has no hydrogen or pores, so a deposited film may be denser or lighter. This composition may crystallise or unmix when it is really melted. In tests r²SCAN-D3 lowered the potential's resting cells by 20 to 75 meV/atom, so the potential's structures are approximate.", "check_against_measurements": "None of these values has been checked against measurements.", "atoms_in_the_cell": {"Ge": 31, "S": 12, "Se": 27, "Si": 11}, "shows_crystalline_order": false, "formation_energy_ev_per_atom": -0.215, "r2scan_gap_ev": 0.858, "r2scan_gap_without_tail_states_ev": 1.624, "hse06_gap_ev": 1.174, "hse06_gap_without_tail_states_ev": 2.029, "relaxation": {"converged": true, "steps": 15, "energy_change_ev": -2.029, "largest_force_left_ev_per_angstrom": 0.045}, "structure_from_the_learned_potential": {"cubic_cell_side_angstrom": 13.034, "positions_angstrom": {"Ge": [[1.039, 6.003, 7.927], [0.692, 9.147, 10.097], [6.779, 10.786, 5.237], [12.257, 12.47, 11.117], [12.462, 7.152, 9.496], [11.385, 7.769, 5.791], [7.713, 1.168, 8.234], [12.924, 1.497, 8.007], [8.544, 11.882, 9.033], [12.462, 11.024, 9.137], [10.494, 7.798, 8.151], [9.658, 6.153, 4.775], [8.855, 5.829, 8.428], [3.276, 6.637, 8.77], [1.999, 5.185, 4.339], [5.506, 12.162, 3.522], [10.665, 10.246, 5.634], [9.758, 12.286, 11.218], [0.696, 1.856, 2.556], [0.815, 12.139, 7.422], [2.288, 9.127, 5.098], [10.309, 10.309, 8.136], [4.581, 10.247, 10.844], [2.983, 9.101, 9.189], [0.794, 7.158, 5.727], [5.191, 11.337, 7.155], [7.576, 4.05, 11.547], [4.291, 6.19, 4.898], [2.814, 10.534, 7.16], [3.766, 4.858, 10.687], [4.323, 0.488, 0.199]], "S": [[3.749, 6.812, 0.646], [8.41, 12.478, 5.525], [10.702, 1.353, 7.211], [11.968, 4.121, 5.798], [12.279, 2.395, 0.791], [10.284, 1.199, 3.3], [5.312, 3.921, 12.554], [3.441, 2.953, 9.36], [5.908, 4.807, 2.806], [0.485, 6.399, 1.641], [7.234, 6.774, 0.581], [7.849, 7.431, 4.112]], "Se": [[6.738, 1.065, 2.844], [9.647, 4.911, 2.708], [11.53, 6.38, 11.615], [8.448, 10.895, 2.386], [9.454, 10.05, 12.022], [2.63, 3.72, 2.233], [10.979, 8.375, 1.801], [6.851, 5.52, 9.747], [8.482, 4.413, 6.329], [11.98, 11.871, 1.319], [5.223, 0.767, 7.459], [6.45, 10.47, 9.096], [5.02, 6.161, 7.203], [1.627, 4.417, 11.811], [4.704, 11.147, 1.378], [12.666, 11.579, 5.397], [9.119, 0.925, 12.858], [6.816, 1.639, 10.553], [3.608, 12.731, 10.83], [3.34, 12.88, 4.33], [1.898, 0.152, 0.91], [10.485, 4.225, 9.272], [4.492, 8.495, 4.325], [2.369, 3.252, 5.792], [1.433, 9.924, 2.888], [12.678, 1.672, 10.377], [0.783, 9.358, 12.497]], "Si": [[8.61, 12.944, 3.445], [10.244, 10.408, 1.076], [2.118, 5.389, 0.733], [10.439, 3.433, 7.137], [7.685, 6.028, 2.546], [5.481, 5.578, 0.836], [4.743, 1.34, 9.664], [10.893, 0.883, 1.26], [2.738, 11.717, 2.472], [0.614, 3.73, 7.145], [12.496, 7.644, 0.202]]}}, "structure_relaxed_by_dft": {"cubic_cell_side_angstrom": 13.034, "positions_angstrom": {"Ge": [[1.075, 5.873, 8.088], [0.589, 9.178, 10.058], [6.528, 10.326, 5.248], [12.312, 12.53, 11.205], [12.426, 7.122, 9.466], [11.439, 7.874, 5.509], [7.967, 0.861, 7.513], [0.077, 1.421, 8.045], [8.468, 11.834, 9.046], [12.263, 11.03, 9.208], [10.587, 7.801, 7.914], [9.798, 6.127, 4.643], [9.155, 5.81, 8.486], [3.293, 6.75, 8.773], [2.513, 5.287, 4.628], [5.353, 12.03, 3.727], [10.434, 10.508, 5.51], [9.804, 12.433, 11.202], [0.673, 1.866, 2.609], [0.545, 11.999, 7.418], [2.19, 9.059, 5.262], [10.205, 10.272, 8.048], [4.724, 10.313, 10.881], [2.941, 9.232, 9.324], [0.81, 6.903, 5.721], [5.055, 11.281, 7.08], [7.67, 4.049, 11.38], [4.894, 6.241, 4.951], [2.651, 10.597, 7.237], [3.671, 4.905, 10.6], [4.315, 0.407, 0.303]], "S": [[3.712, 6.879, 0.838], [8.314, 12.345, 5.618], [10.92, 1.269, 7.115], [12.139, 4.126, 5.837], [12.158, 2.435, 0.967], [10.006, 1.321, 3.355], [5.316, 4.257, 12.187], [3.616, 3.021, 9.269], [6.159, 4.519, 2.364], [0.318, 6.419, 1.619], [7.171, 7.044, 0.642], [7.839, 7.224, 4.143]], "Se": [[6.453, 1.027, 3.141], [9.773, 4.936, 2.54], [11.386, 6.487, 11.567], [8.323, 10.955, 2.43], [9.497, 10.165, 12.037], [2.442, 3.902, 2.407], [10.846, 8.409, 1.794], [7.213, 5.882, 9.795], [8.729, 4.423, 6.322], [11.821, 11.939, 1.54], [5.307, 0.671, 7.4], [6.335, 10.316, 8.938], [5.022, 6.05, 7.33], [1.633, 4.498, 11.842], [4.618, 11.084, 1.485], [12.53, 11.73, 5.306], [8.963, 0.947, 12.957], [6.968, 1.753, 10.439], [3.717, 12.764, 10.784], [3.134, 12.755, 4.376], [1.843, 0.059, 0.931], [10.566, 4.033, 9.325], [4.418, 8.615, 4.463], [2.551, 3.17, 5.778], [1.328, 9.752, 3.006], [12.8, 1.735, 10.337], [0.806, 9.29, 12.465]], "Si": [[8.416, 12.985, 3.562], [10.15, 10.476, 1.12], [2.036, 5.495, 0.79], [10.639, 3.349, 7.151], [7.762, 5.965, 2.427], [5.5, 5.717, 0.738], [4.924, 1.384, 9.625], [10.716, 0.916, 1.351], [2.565, 11.563, 2.525], [0.787, 3.619, 7.123], [12.383, 7.725, 0.166]]}}, "run_times": ["a learned potential's quench at 0.5 K/ps in LAMMPS, 4 melts to a run, 4 runs (399 to 401 atoms): 5,568 to 5,772 s each on 4 vCPUs (AMD EPYC).", "a learned potential's quench of 6 small cells in LAMMPS (79 atoms): 289 s on 4 vCPUs (AMD EPYC).", "r²SCAN-D3 relaxation, 6 runs (79 to 82 atoms): 164 to 443 s each on 16 vCPUs (AMD EPYC, Intel Xeon).", "r²SCAN-D3 single point, 6 runs (79 to 82 atoms): 8 to 26 s each on 16 vCPUs (AMD EPYC, Intel Xeon).", "HSE06 single point, 6 runs (79 to 82 atoms): 25 to 84 s each on 16 vCPUs (AMD EPYC, Intel Xeon)."]}